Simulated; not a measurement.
{"material": "P6₃/mmc RhTe(10-10) on I-42d CuAlSe₂(110)", "family": "metals on semiconductors and insulators", "design": {"substrate": "CuAlSe2", "film": "RhTe", "fit": 1}, "method": "One abrupt interface between two stoichiometric slabs in vacuum, at 0 K, with the film strained to the substrate. Indices are on the axes of each space group's standard setting. Each crystal was relaxed beforehand in r²SCAN+rVV10 in VASP. The learned potential PET-MAD ranked its faces and endings, and with D3 chose the arrangement, and but for magnetic metals and some other magnets set the film's thinning and inner displacements and each slab's far face, which DFT holds as they are. r²SCAN+rVV10 in our DFT code (PAW, 480 eV, dipole correction) relaxed up to 6 Å on each side of the interface, and the same atoms of each slab alone, for up to three pairs of endings. The values are those of the pair with the highest work of separation less the cost of its two cuts, which is the potential's less what the bare slabs gain in DFT. Band edges are those of the unstrained bulk crystals in HSE06, plus any spin–orbit shift from r²SCAN in VASP, lined up by the atoms' potentials in each slab's middle, and followed to the interface along any field there.", "check_against_measurements": {"summary": "The barriers were compared with published measurements on 249 pairs, whatever face was measured and with a pair's two barriers related by its measured gap, and were 0.45 eV off for electrons and 0.53 for holes (root mean square), with the largest misses on wide gaps. Their differences between two substrates under one metal beat predicting none, though for electrons only narrowly without the gaps of over 5 eV, but those between two metals on one substrate didn't: they were 0.44 eV off against 0.38, though 70% of those measured at 0.2 eV or more had the right sign. The works were compared with those of 62 pairs, mostly from liquid drops on ceramics or glass and then raised by 28% (the median by which the solid metals' calculated surface energies exceed their liquids' measured surface tensions), and were 0.76 J/m² too high on average, most of all on nitrides, SiC and diamond, and their differences were worse than predicting none (1.04 against 0.54 J/m²). The dipole is unchecked. Where two metals' barriers were calculated to differ by 0.65 eV or more, the measured difference was typically a third of that, so a ranking of metals is the calculation's, and may not hold in real contacts. The 25 electron barriers that were calculated at 0.6 eV or less, with 1.5 eV or more for holes, were 0.5 eV too low on average. About a fifth of the library was added after this comparison: most of its magnets, ordered alloys and semimetals, every crystal of over 24 atoms, and those with Pr, Nd or a noble gas. Eleven electron barriers with those metals, seven of them Cr's, were then 0.77 eV off, or 0.43 without Cr on BN, which was 2.2 eV too low. Three more were stopped unfinished.", "properties": {"electron barrier": {"bar": "missed, with an error in a change of substrate of 0.63 eV, against a bar of 0.40 and 1.31 for predicting no change", "least_change_taken_as_resolved": "0.65 eV"}, "hole barrier": {"bar": "missed, with an error in a change of substrate of 0.80 eV, against a bar of 0.40 and 1.71 for predicting no change", "least_change_taken_as_resolved": "0.8 eV"}}, "failed": {"a barrier's change between two metals on one substrate": "an error of 0.44 eV, against a bar of 0.40 and 0.38 for predicting no change", "work of separation": "an error in a change of 1.04 J/m², against a bar of 0.45 and 0.54 for predicting no change"}}, "known_limit": "Against measurements of liquid metals on crystals with a gap, this method's works of separation did worse than predicting no change. They are those of ideal, clean faces, and can be many times the measured ones, above all on diamond, SiC and nitrides. Our DFT code often warns that a k-mesh, which is shifted off Γ, lacks the crystal's symmetry. For 107 bulk crystals with that warning, the HSE06 gaps were within 0.1 eV of VASP's. Its effect on the slabs is untested.", "warnings": ["Nothing tests how far the two crystals would react in time, or whether this interface could be grown. Other faces, endings or oxygen contents can give very different values."], "substrate": {"formula": "CuAlSe2", "space_group": "I-42d", "lattice_lengths_A": [5.575, 5.575, 11.013], "face": "(110)", "cells_in_the_ending": 1, "outer_planes_before_relaxing": "CuAlSe₂, CuAlSe₂ at 2.0 Å", "on_the_relaxed_bare_face": "each element's outermost atom lies at a depth of 0.0 Å for Se, 1.0 Å for Cu and 1.1 Å for Al", "hse06_gap_eV": 2.31, "r2scan_rvv10_gap_without_spin_orbit_coupling_eV": 1.52, "spin_orbit_coupling_included": true, "bare_ionisation_energy_eV": 6.0, "bare_electron_affinity_eV": 3.69}, "film": {"formula": "RhTe", "space_group": "P6_3/mmc", "lattice_lengths_A": [4.006, 4.006, 5.693], "face": "(10-10)", "cells_in_the_ending": 1, "outer_planes_before_relaxing": "Te, Rh₂ at 1.2 Å, Te at 2.3 Å", "on_the_relaxed_bare_face": "each element's outermost atom lies at a depth of 0.0 Å for Te and 1.3 Å for Rh", "note": "The lattice lengths are the unstrained crystal's, and the bare levels the strained film's.", "bare_work_function_eV": 4.77}, "fit": "2 cells of RhTe(10-10) on 1 of CuAlSe₂(110), with [1-213] along [1-11], in 43.4 Å² and 80 atoms; the film is strained by −1.6% and −3.3% in the plane and +2.9% along its normal", "values": {"electron_barrier_eV": 1.24, "hole_barrier_eV": 1.07, "work_of_separation_J_per_m2": 0.71, "shortest_distance_across_A": 2.6, "interface_dipole_eV": -0.16}, "standard_errors": {}, "definitions": {"electron_barrier_eV": "The substrate's conduction edge less the Fermi level.", "hole_barrier_eV": "The Fermi level less the substrate's valence edge.", "work_of_separation_J_per_m2": "The energy to part the interface into two relaxed slabs, with the film still strained.", "shortest_distance_across_A": "The shortest distance between an atom of the substrate and one of the film.", "interface_dipole_eV": "How far joining raises the film's levels against the substrate's, from where a common vacuum level puts them."}, "search": ["the learned potential PET-MAD, with D3's dispersion, relaxed 32 placings, and has a work of separation of 0.67 J/m² for this one", "CuAlSe₂ ends, before relaxing and in one cell of its face, in CuAlSe₂, CuAlSe₂ at 2.0 Å", "RhTe ends, before relaxing and in one cell of its face, in Te, Rh₂ at 1.2 Å, Te at 2.3 Å"], "other_endings": [], "bonding": "shortest distance across 2.60 Å (Te–Cu, the film's atom first); contacts within 1.17 times their covalent radii and 0.7 Å of both atoms' shortest: Te–Cu 2.3 per nm² at 2.60 Å, Rh–Se 2.3 per nm² at 2.63 Å, Te–Al 2.3 per nm² at 2.65 Å", "structure": {"cell_A": [[6.772, 0.0, 0.0], [-2.182, 6.411, 0.0], [0.0, 0.0, 50.4]], "symbols": "Se Cu Al Se Se Cu Al Se Se Cu Al Se Se Cu Al Se Se Cu Al Se Se Cu Al Se Se Cu Al Se Se Cu Al Se Se Cu Al Se Se Cu Al Se Se Cu Al Se Se Cu Al Se Te Rh Rh Te Te Rh Rh Te Te Rh Rh Te Te Rh Rh Te Te Rh Rh Te Te Rh Rh Te Te Rh Rh Te Te Rh Rh Te", "substrate_atoms": 48, "positions_from_the_learned_potential_A": [[3.43, 2.43, 6.74], [5.29, 3.4, 7.75], [3.07, 0.43, 7.78], [-1.09, 5.7, 7.14], [2.34, 5.48, 9.07], [2.54, 2.91, 8.88], [4.54, 6.4, 9.09], [0.11, 2.39, 9.14], [-1.07, 5.61, 11.07], [1.21, 6.39, 11.0], [-1.06, 3.22, 11.05], [3.46, 2.4, 11.08], [0.03, 2.41, 13.02], [6.77, 0.0, 13.03], [2.3, 3.21, 13.03], [2.32, 5.6, 13.04], [3.41, 2.4, 15.0], [5.68, 3.21, 15.0], [3.39, 0.0, 15.0], [-1.06, 5.62, 15.01], [2.33, 5.62, 16.97], [2.3, 3.21, 16.97], [6.77, 0.0, 16.97], [0.02, 2.4, 16.98], [-1.07, 5.6, 18.94], [3.39, 0.0, 18.95], [5.68, 3.21, 18.95], [3.42, 2.41, 18.95], [0.03, 2.41, 20.91], [6.77, 0.0, 20.92], [2.3, 3.21, 20.92], [2.32, 5.6, 20.93], [3.41, 2.4, 22.88], [5.68, 3.21, 22.89], [3.39, 0.0, 22.89], [-1.06, 5.62, 22.9], [2.32, 5.64, 24.89], [2.27, 3.24, 24.82], [6.77, 0.0, 24.85], [0.02, 2.4, 24.86], [-1.02, 5.59, 26.77], [1.28, 6.39, 27.0], [5.66, 3.19, 26.83], [3.4, 2.4, 26.77], [-0.01, 2.41, 28.81], [4.44, 6.4, 28.58], [2.21, 3.3, 28.64], [2.25, 5.64, 29.05], [0.36, 2.12, 43.66], [4.89, 1.3, 42.36], [-1.88, 6.15, 42.36], [4.89, 3.72, 41.31], [5.98, 0.52, 40.1], [1.53, 6.13, 38.93], [3.78, 4.53, 38.93], [-0.73, 5.33, 37.7], [0.36, 2.12, 36.57], [4.85, 1.34, 35.34], [-1.86, 6.16, 35.35], [4.86, 3.75, 34.17], [5.86, 0.63, 32.98], [-0.89, 3.06, 31.76], [1.4, 1.37, 32.04], [-1.02, 5.51, 30.66], [2.65, 5.33, 43.66], [0.42, 4.5, 42.36], [2.6, 2.94, 42.36], [2.6, 0.52, 41.31], [1.51, 3.73, 40.1], [-0.76, 2.93, 38.93], [1.48, 1.32, 38.93], [3.74, 2.12, 37.7], [2.65, 5.33, 36.57], [0.36, 4.53, 35.33], [2.6, 2.92, 35.37], [2.61, 0.51, 34.15], [1.33, 3.83, 32.96], [1.41, 6.13, 31.5], [3.64, 4.62, 32.05], [3.51, 2.29, 30.71]], "relaxed_positions_A": [[3.43, 2.43, 6.74], [5.29, 3.4, 7.75], [3.07, 0.43, 7.78], [-1.09, 5.7, 7.14], [2.34, 5.48, 9.07], [2.54, 2.91, 8.88], [4.54, 6.4, 9.09], [0.11, 2.39, 9.14], [-1.07, 5.61, 11.07], [1.21, 6.39, 11.0], [-1.06, 3.22, 11.05], [3.46, 2.4, 11.08], [0.03, 2.41, 13.02], [6.77, 0.0, 13.03], [2.3, 3.21, 13.03], [2.32, 5.6, 13.04], [3.41, 2.4, 15.0], [5.68, 3.21, 15.0], [3.39, 0.0, 15.0], [-1.06, 5.62, 15.01], [2.33, 5.62, 16.97], [2.3, 3.21, 16.97], [6.77, 0.0, 16.97], [0.02, 2.4, 16.98], [-1.07, 5.6, 18.94], [3.39, 0.0, 18.95], [5.68, 3.21, 18.95], [3.42, 2.41, 18.95], [0.03, 2.41, 20.91], [6.77, 0.0, 20.92], [2.3, 3.21, 20.92], [2.32, 5.6, 20.93], [3.41, 2.4, 22.88], [5.68, 3.21, 22.89], [3.39, 0.0, 22.89], [-1.06, 5.62, 22.9], [2.3, 5.64, 24.9], [2.27, 3.23, 24.82], [6.76, -0.0, 24.85], [0.01, 2.4, 24.87], [-1.04, 5.59, 26.77], [1.26, 6.39, 27.01], [5.66, 3.18, 26.85], [3.4, 2.4, 26.77], [-0.01, 2.41, 28.84], [4.45, 6.41, 28.6], [2.22, 3.28, 28.65], [2.26, 5.62, 29.06], [0.37, 2.12, 43.63], [4.91, 1.29, 42.33], [-1.87, 6.14, 42.33], [4.9, 3.72, 41.29], [6.0, 0.52, 40.07], [1.55, 6.13, 38.9], [3.79, 4.52, 38.9], [-0.72, 5.32, 37.67], [0.37, 2.12, 36.54], [4.87, 1.34, 35.33], [-1.83, 6.15, 35.34], [4.88, 3.75, 34.16], [5.87, 0.63, 32.97], [-0.88, 3.08, 31.79], [1.39, 1.38, 32.07], [-1.03, 5.53, 30.67], [2.66, 5.32, 43.63], [0.43, 4.5, 42.33], [2.61, 2.94, 42.33], [2.61, 0.51, 41.29], [1.52, 3.72, 40.07], [-0.75, 2.92, 38.9], [1.49, 1.32, 38.9], [3.76, 2.12, 37.67], [2.67, 5.32, 36.54], [0.38, 4.51, 35.33], [2.63, 2.9, 35.36], [2.62, 0.5, 34.14], [1.34, 3.83, 32.96], [1.4, 6.12, 31.49], [3.64, 4.63, 32.07], [3.52, 2.28, 30.72]], "largest_force_eV_per_A": 0.014}, "run_times": ["structure search with the learned potential PET-MAD and D3 (80 atoms): 190 s on 16 vCPUs (Intel Xeon).", "r²SCAN+rVV10 potentials and edges of a bulk crystal in our DFT code (8 atoms): 7 s on 16 vCPUs (AMD EPYC).", "HSE06 band edges of a bulk crystal in our DFT code (8 atoms): 10 s on 16 vCPUs (AMD EPYC).", "r²SCAN+rVV10 relaxation of a slab in our DFT code, 3 runs (32 to 80 atoms): 102 to 568 s each on 16 vCPUs (AMD EPYC, Intel Xeon).", "r²SCAN+rVV10 single point of a slab in our DFT code, 3 runs (32 to 80 atoms): 45 to 424 s each on 16 vCPUs (AMD EPYC, Intel Xeon)."]}